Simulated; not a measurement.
{"formula": "CaGeO2(OH)2", "space_group": "Cc", "property": "effective masses", "method": {"name": "r²SCAN without spin–orbit coupling or phonons, as the bare bands' conductivity masses, averaged over each edge's carriers at 300 K", "program": "The DFT code and BoltzTraP2 26.3.1", "known_error": "We have no test on bands as narrow as its holes', whose masses depend strongly on the functional, and whose real carriers often hop as small polarons, while in our tests the electrons' masses of 12 semiconductors were 8% off HSE06's."}, "notes": ["A carrier's mass is the harmonic mean over directions.", "The distance to the next band is the least at one k-point, among the states within 0.1 eV of the edge.", "Values are capped at 50 mₑ. A heavier mass is only rough, and the interpolation's noise can make it far too light.", "Coordinates of k are in the reciprocal axes of the conventional cell.", "The remaining notes are on the crystal's structure and ground state.", "The gap in r²SCAN is typically 20 to 30% too narrow, by our tests."], "structure": {"cell": {"a": 6.516, "b": 10.146, "c": 5.971, "beta": 122.04}, "sites": [["Ca", "4a", 0, 0.11, 0], ["Ge", "4a", 0.0027, 0.3806, 0.5082], ["O", "4a", 0.0985, 0.2437, 0.3949], ["O", "4a", 0.2152, 0.0698, 0.7662], ["O", "4a", 0.2273, 0.4982, 0.6141], ["O", "4a", 0.4782, 0.1809, 0.2753], ["H", "4a", 0.0761, 0.3855, 0.922], ["H", "4a", 0.1465, 0.1726, 0.5335]], "relaxed_in": "r²SCAN", "starting_structure": "a guess, made by putting other elements into another crystal's structure, and relaxing or resizing it with learned potentials"}, "values": {"electron_mass_mₑ": 0.46, "electron_masses_by_direction_mₑ": {"at 10° from [101]": 0.45, "across that direction": 0.46}, "electron_density_of_states_mass_mₑ": 0.45, "effective_density_of_conduction_states_at_300_K_per_cm3": 7.6e+18, "conduction_bottom_at": "Γ", "distance_to_the_next_conduction_band_eV": 2.65, "hole_mass_mₑ": 3.3, "hole_masses_by_direction_mₑ": {"along c": 1.2, "normal to the bc plane": 16, "along b": "over 50"}, "hole_density_of_states_mass_mₑ": 9.8, "effective_density_of_valence_states_at_300_K_per_cm3": 7.7e+20, "valence_top_at": "near k = (0.43, 0.05, 0)", "distance_to_the_next_valence_band_eV": 0.16}, "ground_state": {"method": "r²SCAN", "program": "dft", "energy_above_hull_meV_per_atom": 0, "magnetic_order": "none"}, "notes_on_the_results": {"notes": ["Holes, whose edge lies at a point near k = (0.43, 0.05, 0): 1.18 mₑ along c, 16.0 normal to the bc plane and 89 along b, with a harmonic mean of 3.26. Their density-of-states mass, with all bands and valleys, is 9.80 mₑ. At the edge's own wavevector, the next band lies 0.31 eV lower. Among the states within 0.1 eV of the edge, that vertical distance falls to about 0.16 eV."]}, "run_times": {"this_property": ["r²SCAN single point with band energies, 5 runs (16 atoms, 60 k-points): from 10 s (bands at 100 k-points) to 20 s (bands at 320 k-points) on 16 vCPUs, summing to 83 s.", "r²SCAN single point with band energies (16 atoms, 60 k-points, bands at 1 k-point): 18 s on 4 vCPUs (Intel Xeon).", "BoltzTraP2, band interpolation and Boltzmann transport (16 atoms, 5 bands, 619 irreducible k-points): 8 s on 4 vCPUs (Intel Xeon).", "Together these used 24 vCPU-minutes."]}}